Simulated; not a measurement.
{"material": "Fd-3m Si(100) on P-31m CaSb₂O₆(10-12)", "family": "junctions of semiconductors and insulators", "design": {"substrate": "CaSb2O6", "film": "Si", "fit": 1}, "method": "One abrupt interface between two stoichiometric slabs in vacuum, at 0 K, with the film strained to the substrate. Indices are on the axes of each space group's standard setting. Each crystal was relaxed beforehand in r²SCAN+rVV10 in VASP. The learned potential PET-MAD ranked its faces and endings, and with D3 chose the arrangement, and but for magnetic metals and some other magnets set the film's thinning and inner displacements and each slab's far face, which DFT holds as they are. r²SCAN+rVV10 in our DFT code (PAW, 480 eV, dipole correction) relaxed up to 6 Å on each side of the interface, and the same atoms of each slab alone, for up to three pairs of endings. The values are those of the pair with the highest work of separation less the cost of its two cuts, which is the potential's less what the bare slabs gain in DFT. Band edges are those of the unstrained bulk crystals in HSE06, plus any spin–orbit shift from r²SCAN in VASP, lined up by the atoms' potentials in each slab's middle, and followed to the interface along any field there.", "check_against_measurements": {"summary": "The valence offsets were compared with published measurements on 103 pairs, whatever face was measured, and the conduction offsets on 40, many of them derived from measured gaps. They were 0.91 and 0.93 eV off (root mean square). Half of the valence offsets were within 0.38 eV, but 19 missed by over 1 eV, and the worst by 3.9 eV. Sorted afterwards, those with a face that is said to be made neutral by a partly filled plane, or with a warning of a field, did no better than predicting no change, and those with a gap of over 6 eV were about 1.2 eV off. The work and the dipole are unchecked. About a fifth of the library was added after this comparison: most of its magnets, ordered alloys and semimetals, every crystal of over 24 atoms, and those with Pr, Nd or a noble gas.", "properties": {"valence offset": {"bar": "missed, with a mean error in a change of 0.92 eV, against a bar of 0.35 and 1.76 for predicting no change", "least_change_taken_as_resolved": "0.95 eV"}, "conduction offset": {"bar": "missed, with a mean error in a change of 0.70 eV, against a bar of 0.35 and 1.42 for predicting no change", "least_change_taken_as_resolved": "0.95 eV"}}}, "known_limit": "Our DFT code often warns that a k-mesh, which is shifted off Γ, lacks the crystal's symmetry. For 107 bulk crystals with that warning, the HSE06 gaps were within 0.1 eV of VASP's. Its effect on the slabs is untested.", "warnings": ["Nothing tests how far the two crystals would react in time, or whether this interface could be grown. Other faces, endings or oxygen contents can give very different values."], "caution": "Some of these results are doubtful; see the notes after them.", "substrate": {"formula": "CaSb2O6", "space_group": "P-31m", "lattice_lengths_A": [5.253, 5.253, 4.989], "face": "(10-12)", "cells_in_the_ending": 1, "outer_planes_before_relaxing": "SbO, O₂ at 0.7 Å, CaO at 1.0 Å, O at 1.4 Å (the cut goes through a plane of SbO₂, and leaves it partly filled, with SbO)", "on_the_relaxed_bare_face": "each element's outermost atom lies at a depth of 0.0 Å for O, 0.8 Å for Sb and 1.2 Å for Ca", "hse06_gap_eV": 4.8, "r2scan_rvv10_gap_without_spin_orbit_coupling_eV": 3.64, "spin_orbit_coupling_included": true, "bare_ionisation_energy_eV": 8.83, "bare_electron_affinity_eV": 4.03}, "film": {"formula": "Si", "space_group": "Fd-3m", "lattice_lengths_A": [5.431, 5.431, 5.431], "face": "(100)", "cells_in_the_ending": 1, "outer_planes_before_relaxing": "Si, Si at 1.4 Å, Si at 2.7 Å", "note": "The lattice lengths are the unstrained crystal's, and the bare levels the strained film's.", "hse06_gap_eV": 1.12, "r2scan_rvv10_gap_without_spin_orbit_coupling_eV": 0.72, "spin_orbit_coupling_included": false, "bare_ionisation_energy_eV": 5.21, "bare_electron_affinity_eV": 4.09}, "fit": "4 cells of Si(100) on 1 of CaSb₂O₆(10-12), with [001] along [1-210], in 54.5 Å² and 157 atoms; the film is strained by −3.3% and −4.5% in the plane and +3.4% along its normal", "values": {"valence_offset_eV": 4.35, "conduction_offset_eV": 0.67, "work_of_separation_J_per_m2": 2.16, "shortest_distance_across_A": 1.68, "interface_dipole_eV": 0.73, "alignment": "staggered (type II), with the lower conduction edge in CaSb₂O₆ and the higher valence edge in Si"}, "standard_errors": {"valence_offset_eV": 0.2, "conduction_offset_eV": 0.2, "interface_dipole_eV": 0.2}, "definitions": {"valence_offset_eV": "The film's valence edge less the substrate's.", "conduction_offset_eV": "The film's conduction edge less the substrate's.", "work_of_separation_J_per_m2": "The energy to part the interface into two relaxed slabs, with the film still strained.", "shortest_distance_across_A": "The shortest distance between an atom of the substrate and one of the film.", "interface_dipole_eV": "How far joining raises the film's levels against the substrate's, from where a common vacuum level puts them.", "standard_errors": "Rough allowances for tied endings, a field in a slab, charge in r²SCAN's bands or a semimetal's gap on the k-mesh. They aren't statistical, and leave out the method's own error."}, "search": ["the learned potential PET-MAD, with D3's dispersion, relaxed 32 placings, and has a work of separation of 2.39 J/m² for this one", "CaSb₂O₆ ends, before relaxing and in one cell of its face, in SbO, O₂ at 0.7 Å, CaO at 1.0 Å, O at 1.4 Å (the cut goes through a plane of SbO₂, and leaves it partly filled, with SbO)", "Si ends, before relaxing and in one cell of its face, in Si, Si at 1.4 Å, Si at 2.7 Å", "the far face of Si, away from the interface, is capped with hydrogen, which the count of atoms includes"], "other_endings": [], "bonding": "shortest distance across 1.68 Å (Si–O, the film's atom first); contacts within 1.17 times their covalent radii and 0.7 Å of both atoms' shortest: Si–O 5.5 per nm² at 1.68–1.76 Å, Si–Ca 1.8 per nm² at 2.93 Å", "structure": {"cell_A": [[5.253, 0.0, 0.0], [0.0, 10.377, 0.0], [0.0, 0.0, 57.6]], "symbols": "O Sb O O Ca O O Sb O O Sb O O Ca O O Sb O O Sb O O Ca O O Sb O O Sb O O Ca O O Sb O O Sb O O Ca O O Sb O O Sb O O Ca O O Sb O O Sb O O Ca O O Sb O O Sb O O Ca O O Sb O O Sb O O Ca O O Sb O Si Si Si Si Si Si Si Si Si Si Si Si Si Si Si Si Si H H Si Si Si Si Si Si Si Si Si Si Si Si Si Si Si Si Si H H Si Si Si Si Si Si Si Si Si Si Si Si Si Si Si Si Si H H Si Si Si Si Si Si Si Si Si Si Si Si Si Si Si Si Si H H", "substrate_atoms": 81, "positions_from_the_learned_potential_A": [[0.46, 4.65, 6.56], [0.31, 2.86, 7.33], [4.8, 1.28, 6.72], [3.6, 6.51, 7.33], [5.19, 9.67, 7.75], [1.99, 2.41, 7.94], [0.93, 7.49, 7.88], [5.2, 5.73, 8.17], [4.58, 3.85, 8.71], [3.24, 9.0, 8.74], [2.6, 7.09, 8.92], [1.62, 5.38, 9.22], [0.94, 0.02, 9.65], [2.64, 3.29, 9.85], [4.27, 6.44, 9.83], [3.6, 1.06, 10.21], [2.62, 9.73, 10.5], [1.91, 7.88, 10.65], [0.7, 2.53, 11.04], [5.24, 0.68, 11.27], [4.28, 9.32, 11.52], [3.61, 4.02, 11.85], [5.24, 7.16, 11.92], [1.66, 0.02, 12.14], [0.97, 5.05, 12.41], [5.25, 3.34, 12.72], [4.56, 1.48, 12.95], [3.32, 6.52, 13.22], [2.63, 4.67, 13.45], [1.66, 2.95, 13.75], [0.97, 7.99, 14.02], [2.63, 0.81, 14.18], [4.29, 4.01, 14.33], [3.59, 9.04, 14.6], [2.63, 7.33, 14.91], [1.93, 5.47, 15.13], [0.69, 0.13, 15.41], [0.0, 8.66, 15.63], [4.29, 6.94, 15.94], [3.59, 1.6, 16.21], [5.25, 4.8, 16.36], [1.66, 7.99, 16.52], [0.97, 2.66, 16.79], [5.25, 0.94, 17.09], [4.56, 9.46, 17.32], [3.32, 4.12, 17.59], [2.63, 2.27, 17.82], [1.66, 0.55, 18.12], [0.97, 5.59, 18.4], [2.63, 8.79, 18.55], [4.29, 1.61, 18.7], [3.59, 6.64, 18.98], [2.63, 4.93, 19.28], [1.93, 3.07, 19.51], [0.69, 8.11, 19.78], [0.0, 6.26, 20.01], [4.29, 4.54, 20.31], [3.53, 9.6, 20.53], [5.24, 2.45, 20.68], [1.66, 5.61, 20.92], [0.91, 0.3, 21.12], [5.2, 8.93, 21.4], [4.53, 7.09, 21.69], [3.27, 1.78, 21.98], [2.57, 10.3, 22.12], [1.57, 8.62, 22.56], [1.0, 3.21, 22.99], [2.72, 6.54, 23.12], [4.24, 9.69, 22.95], [3.62, 4.23, 23.4], [2.67, 2.49, 23.72], [1.95, 0.67, 23.9], [0.93, 5.58, 24.59], [5.21, 3.88, 24.53], [4.28, 2.13, 24.81], [4.17, 7.61, 24.69], [0.12, 9.89, 24.81], [1.53, 2.96, 25.6], [1.47, 8.24, 25.82], [5.24, 6.78, 26.0], [4.08, 4.75, 25.93], [1.24, 2.8, 49.64], [0.17, 1.26, 48.31], [4.1, 2.56, 46.91], [0.14, 3.87, 45.51], [1.45, 2.57, 44.11], [0.14, 1.28, 42.71], [4.08, 2.57, 41.3], [0.14, 3.87, 39.9], [1.45, 2.57, 38.5], [0.14, 1.28, 37.09], [4.08, 2.57, 35.69], [0.14, 3.87, 34.28], [1.45, 2.57, 32.88], [0.13, 1.29, 31.53], [4.09, 2.51, 30.08], [0.14, 3.83, 28.7], [1.84, 3.01, 27.31], [1.59, 2.44, 51.04], [0.2, 3.85, 49.82], [1.24, 7.99, 49.64], [0.17, 6.45, 48.31], [4.1, 7.74, 46.91], [0.14, 9.06, 45.51], [1.45, 7.76, 44.11], [0.14, 6.47, 42.71], [4.08, 7.76, 41.3], [0.14, 9.06, 39.9], [1.45, 7.76, 38.5], [0.14, 6.47, 37.09], [4.08, 7.76, 35.69], [0.14, 9.06, 34.28], [1.45, 7.76, 32.88], [0.14, 6.46, 31.51], [4.15, 7.72, 30.05], [0.19, 9.11, 28.71], [2.05, 8.45, 27.37], [1.59, 7.63, 51.04], [0.2, 9.03, 49.82], [3.87, 5.39, 49.64], [2.79, 3.85, 48.31], [1.48, 5.15, 46.91], [2.77, 6.47, 45.51], [4.08, 5.17, 44.11], [2.77, 3.87, 42.71], [1.45, 5.17, 41.3], [2.77, 6.47, 39.9], [4.08, 5.17, 38.5], [2.77, 3.87, 37.09], [1.45, 5.17, 35.69], [2.77, 6.47, 34.28], [4.08, 5.17, 32.88], [2.76, 3.89, 31.44], [1.43, 5.24, 30.04], [2.76, 6.52, 28.58], [3.57, 4.6, 27.51], [4.22, 5.04, 51.04], [2.83, 6.44, 49.82], [3.87, 0.2, 49.64], [2.79, 9.04, 48.31], [1.48, 10.34, 46.91], [2.77, 1.28, 45.51], [4.08, 10.36, 44.11], [2.77, 9.06, 42.71], [1.45, 10.36, 41.3], [2.77, 1.28, 39.9], [4.08, 10.36, 38.5], [2.77, 9.06, 37.09], [1.45, 10.36, 35.69], [2.77, 1.28, 34.28], [4.08, 10.36, 32.88], [2.78, 9.06, 31.43], [1.44, 0.07, 30.1], [2.77, 1.26, 28.61], [3.8, 10.02, 27.32], [4.22, 10.23, 51.04], [2.83, 1.25, 49.82]], "relaxed_positions_A": [[0.46, 4.65, 6.56], [0.31, 2.86, 7.33], [4.8, 1.28, 6.72], [3.6, 6.51, 7.33], [5.19, 9.67, 7.75], [1.99, 2.41, 7.94], [0.93, 7.49, 7.88], [5.2, 5.73, 8.17], [4.58, 3.85, 8.71], [3.24, 9.0, 8.74], [2.6, 7.09, 8.92], [1.62, 5.38, 9.22], [0.94, 0.02, 9.65], [2.64, 3.29, 9.85], [4.27, 6.44, 9.83], [3.6, 1.06, 10.21], [2.62, 9.73, 10.5], [1.91, 7.88, 10.65], [0.7, 2.53, 11.04], [5.24, 0.68, 11.27], [4.28, 9.32, 11.52], [3.61, 4.02, 11.85], [5.24, 7.16, 11.92], [1.66, 0.02, 12.14], [0.97, 5.05, 12.41], [5.25, 3.34, 12.72], [4.56, 1.48, 12.95], [3.32, 6.52, 13.22], [2.63, 4.67, 13.45], [1.66, 2.95, 13.75], [0.97, 7.99, 14.02], [2.63, 0.81, 14.18], [4.29, 4.01, 14.33], [3.59, 9.04, 14.6], [2.63, 7.33, 14.91], [1.93, 5.47, 15.13], [0.69, 0.13, 15.41], [0.0, 8.66, 15.63], [4.29, 6.94, 15.94], [3.59, 1.6, 16.21], [5.25, 4.8, 16.36], [1.66, 7.99, 16.52], [0.97, 2.66, 16.79], [5.25, 0.94, 17.09], [4.56, 9.46, 17.32], [3.32, 4.12, 17.59], [2.63, 2.27, 17.82], [1.66, 0.55, 18.12], [0.97, 5.59, 18.4], [2.63, 8.79, 18.55], [4.29, 1.61, 18.7], [3.59, 6.64, 18.98], [2.63, 4.93, 19.28], [1.93, 3.07, 19.51], [0.69, 8.11, 19.78], [0.0, 6.26, 20.01], [4.29, 4.54, 20.31], [3.53, 9.6, 20.52], [5.25, 2.46, 20.75], [1.65, 5.6, 20.9], [0.91, 0.29, 21.09], [5.2, 8.94, 21.4], [4.53, 7.09, 21.67], [3.27, 1.79, 21.96], [2.57, 10.31, 22.11], [1.57, 8.63, 22.55], [0.98, 3.21, 22.98], [2.75, 6.56, 23.23], [4.23, 9.69, 22.93], [3.61, 4.23, 23.37], [2.66, 2.51, 23.72], [1.93, 0.67, 23.86], [0.94, 5.55, 24.57], [5.2, 3.88, 24.52], [4.26, 2.14, 24.78], [4.24, 7.61, 24.66], [0.15, 9.83, 24.8], [1.51, 2.94, 25.57], [1.52, 8.2, 25.79], [5.28, 6.78, 26.0], [4.06, 4.76, 25.89], [1.26, 2.78, 49.62], [0.18, 1.24, 48.28], [4.12, 2.54, 46.88], [0.16, 3.86, 45.48], [1.47, 2.56, 44.09], [0.16, 1.26, 42.68], [4.09, 2.56, 41.28], [0.16, 3.85, 39.87], [1.47, 2.56, 38.47], [0.16, 1.26, 37.07], [4.09, 2.56, 35.66], [0.16, 3.85, 34.26], [1.47, 2.56, 32.85], [0.14, 1.26, 31.51], [4.1, 2.49, 30.07], [0.15, 3.82, 28.69], [1.86, 2.99, 27.3], [1.6, 2.43, 51.02], [0.22, 3.83, 49.79], [1.26, 7.97, 49.62], [0.18, 6.43, 48.28], [4.12, 7.73, 46.88], [0.16, 9.04, 45.48], [1.47, 7.74, 44.09], [0.16, 6.45, 42.68], [4.09, 7.74, 41.28], [0.16, 9.04, 39.87], [1.47, 7.74, 38.47], [0.16, 6.45, 37.07], [4.09, 7.74, 35.66], [0.16, 9.04, 34.26], [1.47, 7.74, 32.85], [0.15, 6.44, 31.5], [4.17, 7.7, 30.03], [0.2, 9.09, 28.68], [2.1, 8.44, 27.36], [1.6, 7.61, 51.02], [0.22, 9.02, 49.79], [3.89, 5.37, 49.62], [2.81, 3.84, 48.28], [1.49, 5.13, 46.88], [2.78, 6.45, 45.48], [4.09, 5.15, 44.09], [2.78, 3.85, 42.68], [1.47, 5.15, 41.28], [2.78, 6.45, 39.87], [4.09, 5.15, 38.47], [2.78, 3.85, 37.07], [1.47, 5.15, 35.66], [2.78, 6.45, 34.26], [4.09, 5.15, 32.85], [2.77, 3.87, 31.41], [1.45, 5.23, 30.02], [2.79, 6.51, 28.57], [3.57, 4.58, 27.49], [4.23, 5.02, 51.02], [2.85, 6.42, 49.79], [3.89, 0.18, 49.62], [2.81, 9.02, 48.28], [1.49, 10.32, 46.88], [2.78, 1.26, 45.48], [4.09, 10.34, 44.09], [2.78, 9.04, 42.68], [1.47, 10.34, 41.28], [2.78, 1.26, 39.87], [4.09, 10.34, 38.47], [2.78, 9.04, 37.07], [1.47, 10.34, 35.66], [2.78, 1.26, 34.26], [4.09, 10.34, 32.85], [2.8, 9.04, 31.41], [1.44, 0.04, 30.09], [2.78, 1.23, 28.6], [3.83, 10.05, 27.26], [4.23, 10.21, 51.02], [2.85, 1.23, 49.79]], "largest_force_eV_per_A": 0.035}, "notes_on_the_results": {"warnings": ["CaSb₂O₆'s bare levels, and so the dipole, are those of its partly filled plane, and may be far from a real surface's. So may the line-up, where the crystals hardly bond.", "Alone, the slab of Si has states deep in its gap, as a face that isn't fully reconstructed does. Its bare levels, the dipole and the work may therefore be far from a real surface's, and so may the line-up where the crystals hardly bond.", "In r²SCAN's narrower gaps the two crystals' bands overlap, so charge that passes between them may make the offsets too small."]}, "run_times": ["structure search with the learned potential PET-MAD and D3 (157 atoms): 416 s on 16 vCPUs (AMD EPYC).", "r²SCAN+rVV10 potentials and edges of a bulk crystal in our DFT code, 2 runs (2 to 9 atoms): 4 to 5 s each on 16 vCPUs (AMD EPYC, Intel Xeon).", "HSE06 band edges of a bulk crystal in our DFT code, 2 runs (2 to 9 atoms): 6 to 10 s each on 16 vCPUs (AMD EPYC, Intel Xeon).", "r²SCAN+rVV10 relaxation of a slab in our DFT code, 3 runs (76 to 157 atoms): 100 to 493 s each on 16 vCPUs (Intel Xeon).", "r²SCAN+rVV10 single point of a slab in our DFT code, 3 runs (76 to 157 atoms): 41 to 219 s each on 16 vCPUs (Intel Xeon)."]}